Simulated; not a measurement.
{"subject": "Diffusion of Ti along the (11-24)[1-100] symmetric tilt boundary of Ru (hcp)", "series": ["Solutes and the host's own atoms diffusing along the (11-24)[1-100] symmetric tilt boundary of Ru (hcp), in which the moving element changes", "Diffusion of Ti along grain boundaries of Ru (hcp), in which the boundary changes", "Diffusion of Ti along the (11-24)[1-100] symmetric tilt boundary of metals, in which the host changes"], "method": "Plane-wave PAW r²SCAN, at a cutoff of 450 eV, with no spin–orbit coupling, zero-point energy, tunnelling or entropy. The periodic cell has 120 sites and one defect, 8.3 Å from its images. Its size is fixed, as are the atoms at its second boundary, 12.9 Å away. The perfect crystal's cell has 96 sites, and meshes that are about as dense. A learned potential proposed the defect's forms and the hops between them, some of several atoms at once, within about 4.5 Å of the boundary. An optimiser of ours then relaxed on r²SCAN's forces the forms that might be lowest, and the forms and saddles of the lowest routes, aiming at 0.03 eV/Å, on 6 k-points and with a Gaussian smearing of 0.25 eV. Those runs had no spin. It passed by those of the host's hops that the potential, corrected by the case's DFT results, put about 0.3 eV or more under their route's top. Hops in which atoms pass from site to site in a ring round the cell were left out. Each relaxed hop was traced from end to end, in steps that move no atom by more than about 1 Å, so a short one may have no points but its ends and its top. No frequencies were calculated. Each energy is a single point on 34 k-points, with a search for lower electronic states, extrapolated from a smearing of 0.15 eV. There the program solves a few k-points and interpolates to the rest, and the search's trials take a coarser mesh. The other methods are such single points on r²SCAN's deciding structures, on 34 k-points, scaled to their own volume of Ru: PBEsol (360 eV, lengths × 0.9954) and RPBE (360 eV, lengths × 1.0116). Lengths, charges and moments are r²SCAN's. A route is a chain of hops that carries Ti on without end, at least partly along the named direction, and its migration barrier is its highest point over that defect's lowest form. A guest and its vacancy or extra atom travel together, within about half the cell's width, so routes on which they part are left out. Each activation energy counts from the lowest state in its own cell, so where the boundary binds the mover it can have a higher one than the crystal and still carry more. An activation energy adds the cost of forming that defect from the lowest state of Ti in the same cell, with the host's atoms taken from or given to the perfect crystal.", "known_errors": "In random cases without a gap, a second search, twice as hard and on another potential, changed the easiest direction's value by 0.03 eV on average (2% of the mean value), and by over 0.1 eV in 4 of 32, and the other direction's by 0.02 eV on average (1% of the mean value), and by over 0.1 eV in 3 of 32. In tests, mostly of metals' grain boundaries, a new search in a cell of about twice the area changed the easiest direction's value by 0.15 eV on average (8% of the mean value), and by over 0.1 eV in 7 of 12, and the other direction's by 0.13 eV on average (6% of the mean value), and by over 0.1 eV in 3 of 11. One ordered boundary or interface at 0 K isn't a real one, which is more disordered and has many routes.", "lab_check": "This sort missed its lab check, of activation energies in metals. Differences between guests in one metal were off by 0.41 eV, or 148% of their measured size. Differences between metals' self-diffusion were off by 0.50 eV, or 54% of their measured size. Most guests' measurements are of the triple product, which includes segregation, and were compared with the route's top over the guest in the perfect crystal. The median of three of our higher-energy boundaries stood for a polycrystal. Each was taken in its easiest direction, though a real polycrystal needs the harder ones too.", "clean_boundary": {"method": "r²SCAN", "crystal": "hcp", "disorientation_deg": 76.47, "energy_J_m2": 1.985, "excess_volume_A": 0.33, "work_of_separation_J_m2": 5.03, "roomiest_hole_radius_A": 2.19, "roomiest_hole_radius_in_the_bulk_A": 1.89, "repeat_in_coincidence_cells": 1, "found_by": "A search of 1,062 trials on interatomic potentials, ranked by the learned PET-MAD, varied the grains' slide, the boundary's number of atoms and its repeat, at the crystal's composition. r²SCAN relaxed the lowest candidates, and this is the lowest of those that ended soundly, or the simplest that ties with it."}, "in_the_perfect_crystal": [{"defect": "Ti on a site", "searched": {"PET-MAD": {"starts": 5, "forms": 1}, "r²SCAN": {"forms": 1}}, "forms": [{"form": "A", "Ti": {"neighbours_A": {"Ru": [2.66, 2.66, 2.66, 2.66, 2.66, 2.66, 2.72, 2.73, 2.73, 2.73, 2.73, 2.73]}, "next_atom_beyond_those_A": 3.77, "Voronoi_volume_A3": 13.8, "from_the_nearest_Ru_site_A": 0.0, "Bader_charge_e": 1.45}, "over_the_lowest_form_eV": {"r²SCAN": 0.0}}], "lowest_form_over_the_lowest_state_of_Ti_here_eV": {"r²SCAN": 0.0, "PBEsol": 0.0, "RPBE": 0.0}}, {"defect": "Ti in place of Ru, with one Ru vacancy", "searched": {"PET-MAD": {"starts": 40, "forms": 15, "paths": 51}, "r²SCAN": {"forms": 9, "paths": 2, "further_tops_looked_at": 6}}, "forms": [{"form": "A", "Ti": {"neighbours_A": {"Ru": [2.61, 2.61, 2.65, 2.65, 2.72, 2.72, 2.72, 2.75, 2.75, 2.78, 2.78]}, "next_atom_beyond_those_A": 3.67, "Voronoi_volume_A3": 15.2, "from_the_nearest_Ru_site_A": 0.13, "Bader_charge_e": 1.45}, "emptiest_Ru_site_before_it_was_emptied": {"neighbours_A": {"Ru": [2.64, 2.64, 2.64, 2.64, 2.64, 2.64, 2.7, 2.7, 2.7, 2.7, 2.7, 2.7]}, "next_atom_beyond_those_A": 3.78, "Voronoi_volume_A3": 13.5}, "nearest_atom_to_that_site_now_A": 2.51, "Ti_to_that_A": 2.51, "over_the_lowest_form_eV": {"r²SCAN": 0.0}}, {"form": "B", "Ti": {"neighbours_A": {"Ru": [2.62, 2.62, 2.65, 2.67, 2.67, 2.7, 2.71, 2.71, 2.76, 2.8, 2.87]}, "next_atom_beyond_those_A": 3.66, "Voronoi_volume_A3": 15.2, "from_the_nearest_Ru_site_A": 0.13, "Bader_charge_e": 1.44}, "emptiest_Ru_site_before_it_was_emptied": {"neighbours_A": {"Ru": [2.64, 2.64, 2.64, 2.64, 2.64, 2.64, 2.7, 2.7, 2.7, 2.7, 2.7, 2.7]}, "next_atom_beyond_those_A": 3.78, "Voronoi_volume_A3": 13.5}, "nearest_atom_to_that_site_now_A": 2.58, "Ti_to_that_A": 2.58, "over_the_lowest_form_eV": {"r²SCAN": 0.07}}, {"form": "C", "Ti": {"neighbours_A": {"Ru": [2.66, 2.66, 2.66, 2.66, 2.67, 2.67, 2.72, 2.72, 2.72, 2.72, 2.72, 2.73]}, "next_atom_beyond_those_A": 3.77, "Voronoi_volume_A3": 13.8, "from_the_nearest_Ru_site_A": 0.0, "Bader_charge_e": 1.46}, "emptiest_Ru_site_before_it_was_emptied": {"neighbours_A": {"Ru": [2.64, 2.64, 2.64, 2.64, 2.64, 2.64, 2.7, 2.7, 2.7, 2.7, 2.7, 2.7]}, "next_atom_beyond_those_A": 3.78, "Voronoi_volume_A3": 13.5}, "nearest_atom_to_that_site_now_A": 2.6, "Ti_to_that_A": 6.58, "over_the_lowest_form_eV": {"r²SCAN": 0.07}}, {"form": "D", "Ti": {"neighbours_A": {"Ru": [2.66, 2.66, 2.66, 2.66, 2.66, 2.66, 2.71, 2.71, 2.72, 2.72, 2.74, 2.74]}, "next_atom_beyond_those_A": 3.77, "Voronoi_volume_A3": 13.8, "from_the_nearest_Ru_site_A": 0.01, "Bader_charge_e": 1.45}, "emptiest_Ru_site_before_it_was_emptied": {"neighbours_A": {"Ru": [2.64, 2.64, 2.64, 2.64, 2.64, 2.64, 2.7, 2.7, 2.7, 2.7, 2.7, 2.7]}, "next_atom_beyond_those_A": 3.78, "Voronoi_volume_A3": 13.5}, "nearest_atom_to_that_site_now_A": 2.61, "Ti_to_that_A": 4.69, "over_the_lowest_form_eV": {"r²SCAN": 0.08}}], "lowest_form_over_the_lowest_state_of_Ti_here_eV": {"r²SCAN": 2.77, "PBEsol": 2.97, "RPBE": 2.6}, "main_hops": [{"hop": 1, "between_forms": ["A", "A"], "atoms_that_move_A": [["Ti", 2.38]], "Ti_at_the_top": {"neighbours_A": {"Ru": [2.43, 2.44, 2.44, 2.44]}, "next_atom_beyond_those_A": 2.99, "Voronoi_volume_A3": 17.2, "Bader_charge_e": 1.43}, "top_over_its_two_ends_eV": {"r²SCAN": [0.69, 0.69]}, "top_over_the_lowest_form_eV": {"r²SCAN": 0.69}}, {"hop": 2, "between_forms": ["A", "B"], "atoms_that_move_A": [["Ru", 2.65]], "Ru_at_the_top": {"neighbours_A": {"Ti": [2.38], "Ru": [2.44, 2.48, 2.5]}, "next_atom_beyond_those_A": 2.92, "Voronoi_volume_A3": 17.2, "Bader_charge_e": -0.14}, "top_over_its_two_ends_eV": {"r²SCAN": [2.29, 2.22]}, "top_over_the_lowest_form_eV": {"r²SCAN": 2.29}}], "lowest_route_in_any_direction": {"hops_in_a_repeat": 6, "repeat_A": 4.26, "highest_hop": 2, "migration_barrier_eV": {"r²SCAN": 2.29, "PBEsol": 2.35, "RPBE": 2.13}}}, {"defect": "Ti as an interstitial, or on a site beside an interstitial Ru atom", "not_calculated": "The learned potential put this defect's forms, and any routes that it found, over 1 eV above another's."}], "at_the_boundary": [{"defect": "Ti on a site", "searched": {"PET-MAD": {"starts": 22, "forms": 6}, "r²SCAN": {"forms": 5}}, "forms": [{"form": "A", "Ti": {"height_A": 0.0, "neighbours_A": {"Ru": [2.73, 2.73, 2.76, 2.77, 2.78, 2.79, 2.81, 2.81, 2.82, 2.82, 2.82, 2.82]}, "next_atom_beyond_those_A": 3.74, "Voronoi_volume_A3": 15.8, "from_the_nearest_Ru_site_A": 0.02, "Bader_charge_e": 1.45}, "over_the_lowest_form_eV": {"r²SCAN": 0.0}}, {"form": "B", "Ti": {"height_A": 1.14, "neighbours_A": {"Ru": [2.32, 2.52, 2.57, 2.62, 2.65, 2.65, 2.72, 2.73, 2.82, 2.85]}, "next_atom_beyond_those_A": 3.6, "Voronoi_volume_A3": 14.3, "from_the_nearest_Ru_site_A": 0.07, "Bader_charge_e": 1.39}, "over_the_lowest_form_eV": {"r²SCAN": 0.1}}], "lowest_form_over_the_lowest_state_of_Ti_here_eV": {"r²SCAN": 0.0, "PBEsol": 0.0, "RPBE": 0.0}}, {"defect": "Ti in place of Ru, with one Ru vacancy", "searched": {"PET-MAD": {"starts": 194, "forms": 173, "paths": 573}, "r²SCAN": {"forms": 17, "paths": 14, "further_tops_looked_at": 5}}, "forms": [{"form": "A", "Ti": {"height_A": 0.01, "neighbours_A": {"Ru": [2.52, 2.57, 2.61]}, "next_atom_beyond_those_A": 3.01, "Voronoi_volume_A3": 18.5, "from_the_nearest_Ru_site_A": 1.16, "Bader_charge_e": 1.49}, "emptiest_Ru_site_before_it_was_emptied": {"height_A": 1.16, "neighbours_A": {"Ru": [2.32, 2.52, 2.55, 2.57, 2.61, 2.63, 2.64, 2.79, 2.8, 2.83]}, "next_atom_beyond_those_A": 3.63, "Voronoi_volume_A3": 14.0}, "nearest_atom_to_that_site_now_A": 1.17, "Ti_to_that_A": 1.17, "over_the_lowest_form_eV": {"r²SCAN": 0.0}}, {"form": "B", "Ti": {"height_A": 1.43, "neighbours_A": {"Ru": [2.55, 2.6, 2.68, 2.69, 2.73, 2.75, 2.94, 2.97, 3.0, 3.02, 3.17]}, "next_atom_beyond_those_A": 3.33, "Voronoi_volume_A3": 16.7, "from_the_nearest_Ru_site_A": 0.42, "Bader_charge_e": 1.46}, "emptiest_Ru_site_before_it_was_emptied": {"height_A": 1.16, "neighbours_A": {"Ru": [2.32, 2.52, 2.55, 2.57, 2.61, 2.63, 2.64, 2.79, 2.8, 2.83]}, "next_atom_beyond_those_A": 3.63, "Voronoi_volume_A3": 14.0}, "nearest_atom_to_that_site_now_A": 2.04, "Ti_to_that_A": 2.38, "over_the_lowest_form_eV": {"r²SCAN": 0.61}}, {"form": "C", "Ti": {"height_A": 1.15, "neighbours_A": {"Ru": [2.31, 2.5, 2.56, 2.6, 2.64, 2.64, 2.71, 2.72, 2.82, 2.84]}, "next_atom_beyond_those_A": 3.58, "Voronoi_volume_A3": 14.0, "from_the_nearest_Ru_site_A": 0.1, "Bader_charge_e": 1.38}, "emptiest_Ru_site_before_it_was_emptied": {"height_A": 1.16, "neighbours_A": {"Ru": [2.32, 2.52, 2.55, 2.57, 2.61, 2.63, 2.64, 2.79, 2.8, 2.83]}, "next_atom_beyond_those_A": 3.63, "Voronoi_volume_A3": 14.0}, "nearest_atom_to_that_site_now_A": 2.0, "Ti_to_that_A": 5.16, "over_the_lowest_form_eV": {"r²SCAN": 0.92}}, {"form": "D", "Ti": {"height_A": 1.16, "neighbours_A": {"Ru": [2.31, 2.47, 2.55, 2.62, 2.63, 2.65, 2.72, 2.73, 2.84, 2.84]}, "next_atom_beyond_those_A": 3.59, "Voronoi_volume_A3": 14.0, "from_the_nearest_Ru_site_A": 0.08, "Bader_charge_e": 1.37}, "emptiest_Ru_site_before_it_was_emptied": {"height_A": 1.16, "neighbours_A": {"Ru": [2.32, 2.52, 2.55, 2.57, 2.61, 2.63, 2.64, 2.79, 2.8, 2.83]}, "next_atom_beyond_those_A": 3.63, "Voronoi_volume_A3": 14.0}, "nearest_atom_to_that_site_now_A": 1.99, "Ti_to_that_A": 3.85, "over_the_lowest_form_eV": {"r²SCAN": 0.94}}, {"form": "E", "Ti": {"height_A": 1.13, "neighbours_A": {"Ru": [2.3, 2.51, 2.54, 2.61, 2.64, 2.66, 2.72, 2.73, 2.8, 2.84]}, "next_atom_beyond_those_A": 3.59, "Voronoi_volume_A3": 14.1, "from_the_nearest_Ru_site_A": 0.08, "Bader_charge_e": 1.38}, "emptiest_Ru_site_before_it_was_emptied": {"height_A": 1.16, "neighbours_A": {"Ru": [2.32, 2.52, 2.55, 2.57, 2.61, 2.63, 2.64, 2.79, 2.8, 2.83]}, "next_atom_beyond_those_A": 3.63, "Voronoi_volume_A3": 14.0}, "nearest_atom_to_that_site_now_A": 2.01, "Ti_to_that_A": 4.39, "over_the_lowest_form_eV": {"r²SCAN": 0.96}}, {"form": "F", "Ti": {"height_A": 1.11, "neighbours_A": {"Ru": [2.31, 2.54, 2.58, 2.64, 2.64, 2.67, 2.72, 2.73, 2.8, 2.85]}, "next_atom_beyond_those_A": 3.64, "Voronoi_volume_A3": 14.4, "from_the_nearest_Ru_site_A": 0.06, "Bader_charge_e": 1.38}, "emptiest_Ru_site_before_it_was_emptied": {"height_A": 1.78, "neighbours_A": {"Ru": [2.6, 2.61, 2.63, 2.64, 2.66, 2.68, 2.68, 2.69, 2.75, 2.76, 2.8]}, "next_atom_beyond_those_A": 3.56, "Voronoi_volume_A3": 14.6}, "nearest_atom_to_that_site_now_A": 2.54, "Ti_to_that_A": 3.84, "over_the_lowest_form_eV": {"r²SCAN": 1.94}}, {"form": "G", "Ti": {"height_A": 1.13, "neighbours_A": {"Ru": [2.31, 2.53, 2.58, 2.63, 2.65, 2.65, 2.73, 2.73, 2.81, 2.84]}, "next_atom_beyond_those_A": 3.6, "Voronoi_volume_A3": 14.3, "from_the_nearest_Ru_site_A": 0.07, "Bader_charge_e": 1.39}, "emptiest_Ru_site_before_it_was_emptied": {"height_A": 1.78, "neighbours_A": {"Ru": [2.6, 2.61, 2.63, 2.64, 2.66, 2.68, 2.68, 2.69, 2.75, 2.76, 2.8]}, "next_atom_beyond_those_A": 3.56, "Voronoi_volume_A3": 14.6}, "nearest_atom_to_that_site_now_A": 2.55, "Ti_to_that_A": 3.92, "over_the_lowest_form_eV": {"r²SCAN": 1.95}}, {"form": "H", "Ti": {"height_A": 1.12, "neighbours_A": {"Ru": [2.31, 2.53, 2.57, 2.61, 2.66, 2.67, 2.72, 2.73, 2.83, 2.83]}, "next_atom_beyond_those_A": 3.6, "Voronoi_volume_A3": 14.3, "from_the_nearest_Ru_site_A": 0.08, "Bader_charge_e": 1.38}, "emptiest_Ru_site_before_it_was_emptied": {"height_A": 1.78, "neighbours_A": {"Ru": [2.6, 2.61, 2.63, 2.64, 2.66, 2.68, 2.68, 2.69, 2.75, 2.76, 2.8]}, "next_atom_beyond_those_A": 3.56, "Voronoi_volume_A3": 14.6}, "nearest_atom_to_that_site_now_A": 2.52, "Ti_to_that_A": 3.85, "over_the_lowest_form_eV": {"r²SCAN": 1.95}}], "lowest_form_over_the_lowest_state_of_Ti_here_eV": {"r²SCAN": 0.71, "PBEsol": 0.74, "RPBE": 0.64}, "main_hops": [{"hop": 1, "between_forms": ["D", "B"], "atoms_that_move_A": [["Ru", 2.63], ["Ti", 2.45]], "Ti_at_the_top": {"height_A": 1.19, "neighbours_A": {"Ru": [2.33, 2.54, 2.54, 2.56, 2.73, 2.75, 2.8, 2.86, 2.95, 3.13]}, "next_atom_beyond_those_A": 3.46, "Voronoi_volume_A3": 15.5, "Bader_charge_e": 1.38}, "top_over_its_two_ends_eV": {"r²SCAN": [1.01, 1.35]}, "top_over_the_lowest_form_eV": {"r²SCAN": 1.96}}, {"hop": 2, "between_forms": ["A", "G"], "atoms_that_move_A": [["Ru", 2.53], ["Ti", 1.14]], "Ti_at_the_top": {"height_A": 0.96, "neighbours_A": {"Ru": [2.32, 2.59, 2.61, 2.61, 2.62, 2.7, 2.78, 2.83, 2.88, 2.93]}, "next_atom_beyond_those_A": 3.49, "Voronoi_volume_A3": 14.8, "Bader_charge_e": 1.41}, "top_over_its_two_ends_eV": {"r²SCAN": [2.14, 0.18]}, "top_over_the_lowest_form_eV": {"r²SCAN": 2.14}}, {"hop": 3, "between_forms": ["H", "E"], "atoms_that_move_A": [["Ru", 2.53]], "Ru_at_the_top": {"height_A": 1.18, "neighbours_A": {"Ru": [2.37, 2.48, 2.5, 2.55, 2.69, 2.82, 3.0]}, "next_atom_beyond_those_A": 3.08, "Voronoi_volume_A3": 17.0, "Bader_charge_e": 0.05}, "top_over_its_two_ends_eV": {"r²SCAN": [0.21, 1.21]}, "top_over_the_lowest_form_eV": {"r²SCAN": 2.16}}, {"hop": 4, "between_forms": ["H", "C"], "atoms_that_move_A": [["Ru", 2.54]], "Ru_at_the_top": {"height_A": 1.22, "neighbours_A": {"Ru": [2.36, 2.43, 2.49, 2.61, 2.66, 2.77, 2.9]}, "next_atom_beyond_those_A": 3.02, "Voronoi_volume_A3": 16.5, "Bader_charge_e": 0.02}, "top_over_its_two_ends_eV": {"r²SCAN": [0.24, 1.28]}, "top_over_the_lowest_form_eV": {"r²SCAN": 2.2}}, {"hop": 5, "between_forms": ["F", "E"], "atoms_that_move_A": [["Ru", 2.52]], "Ru_at_the_top": {"height_A": 1.2, "neighbours_A": {"Ru": [2.36, 2.43, 2.51, 2.58, 2.7, 2.75, 2.94, 2.96]}, "next_atom_beyond_those_A": 3.19, "Voronoi_volume_A3": 16.5, "Bader_charge_e": 0.02}, "top_over_its_two_ends_eV": {"r²SCAN": [0.29, 1.27]}, "top_over_the_lowest_form_eV": {"r²SCAN": 2.23}}], "lowest_route_along_[1-100]": {"hops_in_a_repeat": 14, "repeat_A": {"[1-100]": 4.68, "[22-4-3]": 0.0}, "highest_hop": 4, "migration_barrier_eV": {"r²SCAN": 2.2, "PBEsol": 2.32, "RPBE": 2.1}}, "lowest_route_along_[22-4-3]": {"hops_in_a_repeat": 24, "repeat_A": {"[1-100]": 0.0, "[22-4-3]": 6.89}, "highest_hop": 5, "migration_barrier_eV": {"r²SCAN": 2.23, "PBEsol": 2.35, "RPBE": 2.13}}}, {"defect": "Ti as an interstitial, or on a site beside an interstitial Ru atom", "searched": {"PET-MAD": {"starts": 137, "forms": 28, "paths": 322}, "r²SCAN": {"forms": 7, "paths": 7, "further_tops_looked_at": 2}}, "forms": [{"form": "A", "Ti": {"height_A": 0.0, "neighbours_A": {"Ru": [2.55, 2.69, 2.69, 2.7, 2.7, 2.8, 2.8, 2.89, 2.89, 2.95, 2.95, 3.06, 3.06]}, "next_atom_beyond_those_A": 3.53, "Voronoi_volume_A3": 15.5, "from_the_nearest_Ru_site_A": 0.19, "Bader_charge_e": 1.46}, "Ru_atom_farthest_off_a_site": {"height_A": 0.0, "neighbours_A": {"Ru": [2.36, 2.37, 2.44, 2.44, 2.51, 2.51, 2.65, 2.8], "Ti": [2.55]}, "next_atom_beyond_those_A": 3.1, "Voronoi_volume_A3": 12.3, "from_the_nearest_Ru_site_A": 2.09}, "Ti_to_that_A": 2.55, "host_atoms_well_off_their_sites": 1, "over_the_lowest_form_eV": {"r²SCAN": 0.0}}, {"form": "B", "Ti": {"height_A": 0.0, "neighbours_A": {"Ru": [2.71, 2.72, 2.76, 2.76, 2.77, 2.84, 2.84, 2.84, 2.85, 2.9, 2.9, 2.93, 2.93]}, "next_atom_beyond_those_A": 3.78, "Voronoi_volume_A3": 16.1, "from_the_nearest_Ru_site_A": 0.05, "Bader_charge_e": 1.46}, "Ru_atom_farthest_off_a_site": {"height_A": 0.0, "neighbours_A": {"Ru": [2.34, 2.34, 2.46, 2.46, 2.52, 2.52, 2.53, 2.59], "Ti": [2.77]}, "next_atom_beyond_those_A": 3.14, "Voronoi_volume_A3": 12.2, "from_the_nearest_Ru_site_A": 2.04}, "Ti_to_that_A": 2.77, "host_atoms_well_off_their_sites": 1, "over_the_lowest_form_eV": {"r²SCAN": 0.05}}, {"form": "C", "Ti": {"height_A": 0.0, "neighbours_A": {"Ru": [2.64, 2.72, 2.72, 2.77, 2.78, 2.79, 2.79, 2.85, 2.85, 3.0, 3.0, 3.04, 3.04]}, "next_atom_beyond_those_A": 3.51, "Voronoi_volume_A3": 16.1, "from_the_nearest_Ru_site_A": 0.12, "Bader_charge_e": 1.47}, "Ru_atom_farthest_off_a_site": {"height_A": 0.0, "neighbours_A": {"Ru": [2.34, 2.35, 2.45, 2.45, 2.53, 2.54, 2.54, 2.74], "Ti": [2.64]}, "next_atom_beyond_those_A": 3.12, "Voronoi_volume_A3": 12.3, "from_the_nearest_Ru_site_A": 2.06}, "Ti_to_that_A": 2.64, "host_atoms_well_off_their_sites": 1, "over_the_lowest_form_eV": {"r²SCAN": 0.08}}, {"form": "D", "Ti": {"height_A": 0.0, "neighbours_A": {"Ru": [2.33, 2.33, 2.44, 2.44, 2.52, 2.54, 2.54, 2.6, 2.78]}, "next_atom_beyond_those_A": 3.08, "Voronoi_volume_A3": 12.1, "from_the_nearest_Ru_site_A": 2.07, "Bader_charge_e": 1.31}, "over_the_lowest_form_eV": {"r²SCAN": 0.13}}, {"form": "E", "Ti": {"height_A": 1.2, "neighbours_A": {"Ru": [2.42, 2.44, 2.48, 2.5, 2.6, 2.64, 2.67, 2.8, 2.94]}, "next_atom_beyond_those_A": 3.09, "Voronoi_volume_A3": 14.0, "from_the_nearest_Ru_site_A": 0.32, "Bader_charge_e": 1.38}, "Ru_atom_farthest_off_a_site": {"height_A": 0.08, "neighbours_A": {"Ru": [2.32, 2.39, 2.45, 2.49, 2.5, 2.53, 2.61, 2.76], "Ti": [2.5]}, "next_atom_beyond_those_A": 2.99, "Voronoi_volume_A3": 12.2, "from_the_nearest_Ru_site_A": 2.02}, "Ti_to_that_A": 2.5, "host_atoms_well_off_their_sites": 1, "over_the_lowest_form_eV": {"r²SCAN": 0.14}}, {"form": "F", "Ti": {"height_A": 1.18, "neighbours_A": {"Ru": [2.4, 2.47, 2.54, 2.59, 2.6, 2.61, 2.66, 2.71, 2.9, 2.91, 2.93]}, "next_atom_beyond_those_A": 3.54, "Voronoi_volume_A3": 13.8, "from_the_nearest_Ru_site_A": 0.24, "Bader_charge_e": 1.4}, "Ru_atom_farthest_off_a_site": {"height_A": 0.1, "neighbours_A": {"Ru": [2.29, 2.38, 2.45, 2.48, 2.51, 2.53, 2.61, 2.71], "Ti": [2.54]}, "next_atom_beyond_those_A": 3.02, "Voronoi_volume_A3": 12.2, "from_the_nearest_Ru_site_A": 1.96}, "Ti_to_that_A": 2.54, "host_atoms_well_off_their_sites": 1, "over_the_lowest_form_eV": {"r²SCAN": 0.16}}], "lowest_form_over_the_lowest_state_of_Ti_here_eV": {"r²SCAN": 1.13, "PBEsol": 1.18, "RPBE": 1.03}, "main_hops": [{"hop": 1, "between_forms": ["D", "E"], "atoms_that_move_A": [["Ti", 2.23], ["Ru", 2.13]], "Ti_at_the_top": {"height_A": 0.27, "neighbours_A": {"Ru": [2.25, 2.34, 2.48, 2.58, 2.62, 2.66, 2.67, 2.73, 2.83]}, "next_atom_beyond_those_A": 2.99, "Voronoi_volume_A3": 13.5, "Bader_charge_e": 1.35}, "top_over_its_two_ends_eV": {"r²SCAN": [1.43, 1.42]}, "top_over_the_lowest_form_eV": {"r²SCAN": 1.56}}, {"hop": 2, "between_forms": ["E", "F"], "atoms_that_move_A": [["Ru", 2.41], ["Ru", 2.27]], "Ru_at_the_top": {"height_A": 0.51, "neighbours_A": {"Ti": [2.29], "Ru": [2.33, 2.51, 2.64, 2.72, 2.73, 2.79, 2.8]}, "next_atom_beyond_those_A": 3.01, "Voronoi_volume_A3": 14.8, "Bader_charge_e": -0.18}, "top_over_its_two_ends_eV": {"r²SCAN": [1.48, 1.46]}, "top_over_the_lowest_form_eV": {"r²SCAN": 1.62}}, {"hop": 3, "between_forms": ["C", "D"], "atoms_that_move_A": [["Ti", 2.65], ["Ru", 2.49]], "Ti_at_the_top": {"height_A": 0.0, "neighbours_A": {"Ru": [2.25, 2.25, 2.42, 2.6, 2.66, 2.66, 2.78, 2.78]}, "next_atom_beyond_those_A": 3.23, "Voronoi_volume_A3": 13.9, "Bader_charge_e": 1.31}, "top_over_its_two_ends_eV": {"r²SCAN": [1.67, 1.62]}, "top_over_the_lowest_form_eV": {"r²SCAN": 1.75}}, {"hop": 4, "between_forms": ["A", "D"], "atoms_that_move_A": [["Ti", 2.49], ["Ru", 2.37]], "Ti_at_the_top": {"height_A": 0.0, "neighbours_A": {"Ru": [2.25, 2.26, 2.31, 2.55, 2.69, 2.69, 2.77, 2.77]}, "next_atom_beyond_those_A": 3.23, "Voronoi_volume_A3": 13.8, "Bader_charge_e": 1.29}, "top_over_its_two_ends_eV": {"r²SCAN": [1.75, 1.62]}, "top_over_the_lowest_form_eV": {"r²SCAN": 1.75}}], "lowest_route_along_[1-100]": {"hops_in_a_repeat": 6, "repeat_A": {"[1-100]": 4.68, "[22-4-3]": 0.0}, "highest_hop": 4, "migration_barrier_eV": {"r²SCAN": 1.75, "PBEsol": 1.86, "RPBE": 1.71}}, "lowest_route_along_[22-4-3]": {"hops_in_a_repeat": 6, "repeat_A": {"[1-100]": 0.0, "[22-4-3]": 6.89}, "highest_hop": 2, "migration_barrier_eV": {"r²SCAN": 1.62, "PBEsol": 1.64, "RPBE": 1.56}}}], "result": {"in the perfect crystal": {"carried_in_r²SCAN_by": "Ti in place of Ru, with one Ru vacancy", "activation_energy_eV": {"r²SCAN": 5.06, "PBEsol": 5.33, "RPBE": 4.73}}, "along [1-100]": {"carried_in_r²SCAN_by": "Ti as an interstitial, or on a site beside an interstitial Ru atom", "activation_energy_eV": {"r²SCAN": 2.88, "PBEsol": 3.04, "RPBE": 2.74}}, "along [22-4-3]": {"carried_in_r²SCAN_by": "Ti as an interstitial, or on a site beside an interstitial Ru atom", "activation_energy_eV": {"r²SCAN": 2.75, "PBEsol": 2.82, "RPBE": 2.59}}, "segregation_energy_eV_negative_if_bound": {"r²SCAN": -0.36, "PBEsol": -0.43, "RPBE": -0.38}, "easiest_top_over_the_lowest_state_in_the_perfect_crystal_eV": {"r²SCAN": 2.38, "PBEsol": 2.4, "RPBE": 2.21}, "easiest_direction_less_the_perfect_crystal_eV": {"r²SCAN": -2.31, "PBEsol": -2.5, "RPBE": -2.13}, "agreement": "The methods agree on the sign. In r²SCAN, PBEsol and RPBE the activation energy is lower along the boundary. They span 0.37 eV, or 15% of the largest.", "with_the_segregation_energy_counted": {"about": "That difference plus the segregation energy is the change in the activation energy of the flux of Ti, while it's dilute and in equilibrium with the perfect crystal. A strongly bound one soon fills its sites, and then gains less.", "easiest_direction_less_the_perfect_crystal_eV": {"r²SCAN": -2.68, "PBEsol": -2.93, "RPBE": -2.51}, "agreement": "The methods agree on the sign. In r²SCAN, PBEsol and RPBE that flux has a lower activation energy along the boundary. They span 0.42 eV, or 14% of the largest."}, "log10_rates": {"about": "The common logarithm of (kT/h) exp(−E/kT), per second, with that activation energy as E. The prefactor is assumed, and entropies and correlation are left out, so it may be off by a few powers of ten.", "at_100_C": {"easiest direction": {"r²SCAN": -24.3, "PBEsol": -25.2, "RPBE": -22.1, "spread": 3.1}, "perfect crystal": {"r²SCAN": -55.4, "PBEsol": -59.1, "RPBE": -51.0, "spread": 8.1}}, "at_400_C": {"easiest direction": {"r²SCAN": -7.4, "PBEsol": -8.0, "RPBE": -6.2, "spread": 1.8}, "perfect crystal": {"r²SCAN": -24.7, "PBEsol": -26.8, "RPBE": -22.3, "spread": 4.5}}}}, "structures": {"of": "Ti as an interstitial, or on a site beside an interstitial Ru atom, at the boundary, relaxed in r²SCAN", "cell_A": [[4.6836, -6.8859, 0.0], [4.6836, 6.8859, 0.0], [0.0, 0.0, 25.7668]], "boundary_at_z_A": 12.88, "symbols": "Ru Ru Ru Ru Ru Ru Ru Ru Ru Ru Ru Ru Ru Ru Ru Ru Ru Ru Ru Ru Ru Ru Ru Ru Ru Ru Ru Ru Ru Ru Ru Ru Ru Ru Ru Ru Ru Ru Ru Ru Ru Ru Ru Ru Ru Ru Ru Ru Ru Ru Ru Ru Ru Ru Ru Ru Ru Ru Ru Ru Ru Ru Ru Ru Ru Ru Ru Ru Ru Ru Ru Ru Ru Ru Ru Ru Ru Ru Ru Ru Ru Ru Ru Ru Ru Ru Ru Ru Ru Ru Ru Ru Ru Ru Ru Ru Ru Ru Ru Ru Ru Ru Ru Ru Ru Ru Ru Ru Ru Ru Ru Ru Ru Ru Ru Ru Ru Ru Ru Ru Ti", "lowest_form_A": [[2.74, 0.72, 0.0], [4.29, 4.16, 0.0], [0.39, 1.71, 1.16], [1.95, 5.15, 1.16], [4.28, 6.17, 1.78], [2.75, 2.72, 1.78], [2.75, 2.72, 23.99], [4.28, 6.17, 23.99], [1.95, 5.15, 24.6], [0.39, 1.71, 24.6], [7.42, 0.72, 0.0], [8.97, 4.16, 0.0], [5.08, 1.71, 1.16], [6.63, 5.15, 1.16], [8.96, 6.17, 1.78], [7.43, 2.72, 1.78], [7.43, 2.72, 23.99], [8.96, 6.17, 23.99], [6.63, 5.15, 24.6], [5.08, 1.71, 24.6], [1.98, 0.39, 2.6], [0.36, 3.83, 2.6], [4.25, 1.44, 3.54], [2.77, 4.89, 3.54], [0.39, 5.95, 4.3], [1.95, 2.51, 4.31], [2.72, 0.12, 5.15], [4.3, 3.56, 5.15], [1.94, 4.62, 5.97], [0.4, 1.19, 5.97], [2.74, 2.24, 6.84], [4.28, 5.68, 6.81], [0.39, 3.31, 7.64], [1.96, 6.74, 7.63], [2.73, 4.35, 8.47], [4.3, 0.91, 8.5], [0.44, 5.42, 9.24], [1.92, 1.98, 9.3], [2.72, 6.46, 10.17], [4.31, 3.07, 10.19], [1.96, 4.1, 10.99], [0.41, 0.67, 11.02], [2.79, 1.69, 11.7], [4.29, 5.16, 11.71], [2.0, 6.17, 12.88], [7.4, 1.62, 14.09], [4.3, 5.17, 14.06], [2.79, 1.69, 14.07], [0.41, 0.67, 14.75], [1.96, 4.1, 14.78], [2.72, 6.46, 15.59], [4.31, 3.07, 15.58], [0.44, 5.42, 16.52], [1.92, 1.98, 16.47], [4.3, 0.92, 17.27], [2.73, 4.35, 17.3], [1.96, 6.74, 18.14], [0.39, 3.31, 18.12], [2.74, 2.24, 18.93], [4.29, 5.68, 18.95], [1.94, 4.63, 19.79], [0.4, 1.19, 19.8], [4.3, 3.56, 20.61], [2.72, 0.12, 20.61], [1.96, 2.51, 21.45], [0.39, 5.95, 21.46], [4.25, 1.44, 22.23], [2.77, 4.89, 22.23], [1.98, 0.39, 23.17], [0.36, 3.83, 23.16], [6.67, 0.39, 2.6], [5.04, 3.83, 2.6], [8.94, 1.45, 3.54], [7.46, 4.89, 3.54], [5.07, 5.95, 4.3], [6.63, 2.51, 4.3], [7.41, 0.12, 5.14], [8.99, 3.56, 5.15], [6.62, 4.63, 5.96], [5.08, 1.19, 5.97], [7.42, 2.24, 6.81], [8.98, 5.69, 6.81], [5.07, 3.31, 7.64], [6.64, 6.75, 7.64], [7.42, 4.36, 8.45], [8.97, 0.95, 8.47], [5.07, 5.47, 9.25], [6.62, 1.98, 9.25], [7.4, 6.48, 10.19], [8.99, 3.05, 10.18], [6.55, 4.09, 10.82], [5.13, 0.74, 11.02], [7.41, 1.62, 11.68], [9.16, 5.3, 11.66], [6.6, 6.23, 12.88], [5.1, 2.68, 12.89], [9.16, 5.3, 14.11], [7.66, 3.81, 12.88], [5.13, 0.74, 14.74], [6.55, 4.1, 14.95], [7.4, 6.48, 15.58], [8.99, 3.06, 15.58], [5.07, 5.47, 16.52], [6.62, 1.98, 16.52], [8.97, 0.95, 17.3], [7.42, 4.36, 17.32], [6.64, 6.75, 18.12], [5.07, 3.31, 18.13], [7.42, 2.24, 18.95], [8.98, 5.69, 18.96], [6.63, 4.63, 19.8], [5.08, 1.19, 19.79], [8.99, 3.56, 20.62], [7.41, 0.12, 20.62], [6.63, 2.51, 21.46], [5.07, 5.95, 21.46], [8.94, 1.44, 22.23], [7.46, 4.89, 22.23], [6.67, 0.39, 23.17], [5.04, 3.83, 23.16], [0.55, 2.6, 12.88]], "top_of_the_easiest_route_A": [[2.74, 0.72, 0.0], [4.29, 4.16, 0.0], [0.39, 1.71, 1.16], [1.95, 5.15, 1.16], [4.28, 6.17, 1.78], [2.75, 2.72, 1.78], [2.75, 2.72, 23.99], [4.28, 6.17, 23.99], [1.95, 5.15, 24.6], [0.39, 1.71, 24.6], [7.42, 0.72, 0.0], [8.97, 4.16, 0.0], [5.08, 1.71, 1.16], [6.63, 5.15, 1.16], [8.96, 6.17, 1.78], [7.43, 2.72, 1.78], [7.43, 2.72, 23.99], [8.96, 6.17, 23.99], [6.63, 5.15, 24.6], [5.08, 1.71, 24.6], [1.97, 0.38, 2.6], [0.35, 3.82, 2.6], [4.24, 1.42, 3.54], [2.75, 4.87, 3.54], [0.37, 5.93, 4.31], [1.92, 2.48, 4.3], [2.69, 0.09, 5.15], [4.27, 3.53, 5.16], [1.9, 4.6, 5.97], [0.35, 1.16, 5.97], [2.69, 2.21, 6.8], [4.24, 5.64, 6.83], [0.32, 3.26, 7.63], [1.9, 6.7, 7.64], [2.66, 4.3, 8.51], [4.22, 0.87, 8.46], [0.34, 5.39, 9.28], [1.85, 1.93, 9.22], [2.63, 6.42, 10.2], [4.24, 2.98, 10.15], [1.86, 4.09, 11.06], [0.22, 0.53, 11.05], [3.93, 0.52, 13.06], [4.16, 5.01, 11.71], [1.93, 6.17, 12.85], [0.18, 2.81, 12.8], [4.33, 5.16, 14.08], [2.84, 2.9, 13.4], [0.48, 0.74, 14.65], [1.92, 4.37, 14.95], [2.88, 6.64, 15.57], [4.39, 3.09, 15.62], [0.4, 5.52, 16.58], [2.02, 2.06, 16.34], [4.32, 0.98, 17.32], [2.79, 4.41, 17.31], [2.03, 6.81, 18.12], [0.45, 3.33, 18.11], [2.76, 2.3, 18.92], [4.34, 5.73, 18.94], [1.98, 4.67, 19.8], [0.44, 1.23, 19.78], [4.33, 3.59, 20.61], [2.75, 0.16, 20.61], [1.98, 2.54, 21.45], [0.42, 5.98, 21.47], [4.28, 1.46, 22.22], [2.79, 4.91, 22.23], [1.99, 0.4, 23.16], [0.37, 3.84, 23.16], [6.65, 0.38, 2.6], [5.04, 3.82, 2.6], [8.92, 1.43, 3.53], [7.43, 4.87, 3.54], [5.05, 5.93, 4.32], [6.61, 2.49, 4.31], [7.38, 0.08, 5.16], [8.95, 3.54, 5.15], [6.59, 4.6, 5.97], [5.05, 1.16, 5.97], [7.38, 2.2, 6.82], [8.93, 5.64, 6.82], [5.02, 3.25, 7.65], [6.58, 6.7, 7.64], [7.36, 4.32, 8.47], [8.91, 0.85, 8.51], [5.03, 5.38, 9.3], [6.57, 1.95, 9.25], [7.34, 6.38, 10.15], [8.94, 2.97, 10.17], [6.56, 4.06, 11.01], [5.06, 0.62, 10.9], [7.37, 1.65, 11.68], [8.89, 5.11, 11.7], [6.54, 5.98, 12.79], [5.3, 2.81, 12.91], [9.05, 5.14, 14.11], [7.47, 1.79, 14.08], [5.26, 0.7, 14.98], [6.67, 4.16, 14.73], [7.44, 6.53, 15.53], [9.07, 3.07, 15.58], [5.17, 5.47, 16.48], [6.71, 2.09, 16.53], [9.07, 0.96, 17.26], [7.49, 4.46, 17.27], [6.7, 6.81, 18.09], [5.11, 3.36, 18.14], [7.48, 2.28, 18.95], [9.02, 5.72, 18.98], [6.67, 4.67, 19.78], [5.12, 1.23, 19.8], [9.02, 3.6, 20.62], [7.44, 0.15, 20.61], [6.66, 2.54, 21.46], [5.1, 5.97, 21.45], [8.96, 1.47, 22.23], [7.47, 4.91, 22.23], [6.68, 0.4, 23.17], [5.05, 3.84, 23.16], [2.34, 1.61, 11.57]]}, "run_times": ["search for forms and paths on the learned potential PET-MAD, 17 runs (95 to 121 atoms): 2 to 3,744 s each on 8 vCPUs (AMD EPYC, Intel Xeon).", "search for forms and paths on the learned potential PET-MAD, 2 runs (119 to 121 atoms): 1,595 to 2,118 s each on 16 vCPUs (AMD EPYC).", "force constants on the learned potential PET-MAD, from which DFT's optimiser starts, 27 runs (119 to 121 atoms): 29 to 209 s each on 8 vCPUs (AMD EPYC, Intel Xeon).", "r²SCAN relaxations of forms, paths and saddles in the DFT code, 29 runs (119 to 121 atoms): 12 to 92 s each on one H100.", "r²SCAN single point, with a search for lower electronic states, in the DFT code, 25 runs (119 to 121 atoms): 40 to 65 s each on one H100.", "PBEsol stresses of the perfect crystal, for its lattice, in the DFT code (2 atoms): 13 s on 16 vCPUs (AMD EPYC).", "PBEsol single point, with a search for lower electronic states, in the DFT code, 9 runs (119 to 121 atoms): 20 to 24 s each on one H100.", "RPBE stresses of the perfect crystal, for its lattice, in the DFT code (2 atoms): 13 s on 16 vCPUs (AMD EPYC).", "RPBE single point, with a search for lower electronic states, in the DFT code, 10 runs (119 to 121 atoms): 22 to 27 s each on one H100.", "r²SCAN relaxations of forms, paths and saddles in the DFT code, 10 runs (95 to 119 atoms): 154 to 2,936 s each on 8 vCPUs (AMD EPYC, AMD EPYC 9755).", "PBEsol single point, with a search for lower electronic states, in the DFT code (121 atoms): 397 s on 16 vCPUs (Intel Xeon 6975P-C).", "r²SCAN single point, with a search for lower electronic states, in the DFT code (120 atoms): 45 s on one H200.", "PBEsol single point, with a search for lower electronic states, in the DFT code (120 atoms): 21 s on one H200.", "RPBE single point, with a search for lower electronic states, in the DFT code (120 atoms): 20 s on one H200.", "r²SCAN single point, with a search for lower electronic states, in the DFT code, 8 runs (95 to 96 atoms): 522 to 679 s each on 8 vCPUs (AMD EPYC).", "PBEsol single point, with a search for lower electronic states, in the DFT code, 4 runs (95 to 96 atoms): 238 to 292 s each on 8 vCPUs (AMD EPYC).", "RPBE single point, with a search for lower electronic states, in the DFT code, 4 runs (95 to 96 atoms): 251 to 328 s each on 8 vCPUs (AMD EPYC)."]}